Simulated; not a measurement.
{"formula": "BaYNi10", "space_group": "Pmmm", "property": "plasma frequency and Fermi velocity", "method": {"name": "r²SCAN", "program": "The DFT code and BoltzTraP2 26.3.1", "known_error": "In our tests on 28 metals, its plasma frequencies missed the measured ones by 13% in the median and were mostly too high, most of all in the magnets Fe and FeSn, at 1.7 and 2.6 times the measured."}, "notes": ["BoltzTraP2 interpolated the bands from 3784 irreducible k-points. The sums over the Fermi surface are at 300 K, without spin–orbit coupling. The plasma frequency is Drude's, unscreened. All electrons are taken to have one mean free path λ, which isn't calculated. Correlations that make electrons heavier are left out.", "These are the figures of the magnetic order that is given, and can change much with that order.", "The remaining notes are on the crystal's structure and ground state.", "r²SCAN can give a metal moments that are too large, or that the real one lacks, and can choose the wrong order."], "structure": {"cell": {"a": 3.901, "b": 4.978, "c": 8.68}, "sites": [["Ba", "1a", 0, 0, 0], ["Y", "1g", 0, 0.5, 0.5], ["Ni", "1d", 0.5, 0, 0.5], ["Ni", "1f", 0.5, 0.5, 0], ["Ni", "2q", 0, 0, 0.3423], ["Ni", "2r", 0, 0.5, 0.1793], ["Ni", "4v", 0.5, 0.2582, 0.2642]], "relaxed_in": "r²SCAN", "starting_structure": "a guess, made by putting other elements into a structure that a learned potential had relaxed, and scaling its cell"}, "values": {"plasma_frequency_eV": 3.57, "rms_fermi_velocity_1e5_m_per_s": 2.99, "resistivity_times_mean_free_path_1e-16_ohm_m2": 13.8, "lowest_plasma_frequency_eV": 3.35, "highest_plasma_frequency_eV": 3.89, "resistivity_times_mean_free_path_along_best_axis_1e-16_ohm_m2": 11.4, "resistivity_times_mean_free_path_along_worst_axis_1e-16_ohm_m2": 15.9, "spin_polarisation_of_current_percent": 13}, "ground_state": {"method": "r²SCAN", "program": "dft", "energy_above_hull_meV_per_atom": 69, "magnetic_order": "ferromagnetic"}, "notes_on_the_results": {"notes": ["The plasma frequency is 3.89 eV along a, 3.46 along b and 3.35 along c, with a root mean square of 3.57.", "The resistivity times λ is 11.4 × 10⁻¹⁶ Ω m² along a, 15.0 along b and 15.9 along c, with a harmonic mean of 13.8.", "The mean plasma frequency is 2.69 eV for the majority spin and 2.35 eV for the minority spin, which add in squares. In these sums the two spins have 0.14 and 0.63 states per eV and atom, with root-mean-square velocities of 5.31 and 2.18 × 10⁵ m/s. With one relaxation time, the current's spin polarisation is 13%, in favour of the majority spin."]}, "run_times": {"this_property": ["r²SCAN single point with band energies, 23 runs (12 atoms, 504 k-points, spin-polarised): from 24 s (bands at 344 k-points) to 61 s (bands at 320 k-points) on 16 vCPUs (AMD EPYC), summing to 15 min.", "BoltzTraP2, band interpolation and Boltzmann transport, 4 runs (12 atoms, 22 bands): from 7 s (224 irreducible k-points) to 19 s (1,428 irreducible k-points) on 4 vCPUs (AMD EPYC), summing to 45 s.", "BoltzTraP2, band interpolation and Boltzmann transport (12 atoms, 22 bands, 3,784 irreducible k-points): 53 s on 32 vCPUs (Intel Xeon).", "Together these used 4.5 vCPU-hours."]}}